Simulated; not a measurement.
{"series": "Guests in Ta₂C, between the sites", "what_changes": "the guest", "about": "These values are gathered from the members' own records, and the series may have further members that aren't given here. A pair of members is compared in the methods that have both. The methods disagree on it if two put it in opposite orders, each by more than any stated margin, and it's otherwise too close to tell if one is within that margin. Signs are counted likewise. A percentage is null where the mean size is within the margin. Agreement between methods doesn't show that they're right.", "quantities": [{"quantity": "the solution energy from the guest's element, in eV", "methods_and_checks": ["Calculated in the DFT code at 0 K, at r²SCAN's structures, which began from a learned potential's search. The other methods are single points. These solution energies haven't been checked against measurements."], "members": [{"member": "Li", "r²SCAN": 3.72, "PBEsol": 3.49, "RPBE": 3.57, "optB86b-vdW": 3.52}, {"member": "Be", "r²SCAN": 1.93, "PBEsol": 1.62, "RPBE": 1.71, "optB86b-vdW": 1.7}, {"member": "Na", "r²SCAN": 8.52, "PBEsol": 8.33, "RPBE": 8.51, "optB86b-vdW": 8.27}, {"member": "Mg", "r²SCAN": 7.32, "PBEsol": 6.94, "RPBE": 7.03, "optB86b-vdW": 6.93}, {"member": "Al", "r²SCAN": 5.59, "PBEsol": 5.12, "RPBE": 5.21, "optB86b-vdW": 5.17}, {"member": "Si", "note": "In its lowest form the guest has taken a host atom's site, and pushed that atom out.", "r²SCAN": 4.04, "PBEsol": 3.42, "RPBE": 3.74, "optB86b-vdW": 3.58}, {"member": "Ti", "note": "A structure with a host atom further away lies about 0.3 eV lower, and isn't counted. Its own record lists a doubt.", "r²SCAN": 7.03, "PBEsol": 6.57, "RPBE": 6.75, "optB86b-vdW": 6.54}, {"member": "V", "r²SCAN": 5.69, "PBEsol": 5.43, "RPBE": 5.49, "optB86b-vdW": 5.38}, {"member": "Cr", "r²SCAN": 5.45, "PBEsol": 4.86, "RPBE": 4.95, "optB86b-vdW": 4.83}, {"member": "Fe", "r²SCAN": 4.57, "PBEsol": 4.03, "RPBE": 4.19, "optB86b-vdW": 4.07}, {"member": "Co", "r²SCAN": 4.15, "PBEsol": 3.7, "RPBE": 3.85, "optB86b-vdW": 3.72}, {"member": "Ni", "r²SCAN": 3.65, "PBEsol": 3.41, "RPBE": 3.52, "optB86b-vdW": 3.43}, {"member": "Cu", "r²SCAN": 4.3, "PBEsol": 4.04, "RPBE": 4.19, "optB86b-vdW": 4.1}, {"member": "Zn", "r²SCAN": 4.86, "PBEsol": 4.48, "RPBE": 4.75, "optB86b-vdW": 4.6}, {"member": "Ga", "note": "In its lowest form the guest has taken a host atom's site, and pushed that atom out.", "r²SCAN": 5.03, "PBEsol": 4.48, "RPBE": 4.89, "optB86b-vdW": 4.57}, {"member": "Ge", "note": "In its lowest form the guest has taken a host atom's site, and pushed that atom out.", "r²SCAN": 5.01, "PBEsol": 4.35, "RPBE": 4.8, "optB86b-vdW": 4.49}, {"member": "Nb", "note": "A structure with a host atom further away lies about 0.2 eV lower, and isn't counted. Its own record lists a doubt.", "r²SCAN": 8.56, "PBEsol": 7.86, "RPBE": 8.14, "optB86b-vdW": 7.87}, {"member": "Mo", "r²SCAN": 7.65, "PBEsol": 7.24, "RPBE": 7.18, "optB86b-vdW": 7.2}, {"member": "Ru", "r²SCAN": 6.02, "PBEsol": 5.7, "RPBE": 5.65, "optB86b-vdW": 5.66}, {"member": "Rh", "r²SCAN": 5.25, "PBEsol": 4.92, "RPBE": 4.93, "optB86b-vdW": 4.91}, {"member": "Pd", "r²SCAN": 5.88, "PBEsol": 5.39, "RPBE": 5.54, "optB86b-vdW": 5.44}, {"member": "Ag", "note": "A structure with a host atom further away lies about 0.4 eV lower, and isn't counted. Its own record lists a doubt.", "r²SCAN": 8.47, "PBEsol": 7.99, "RPBE": 8.11, "optB86b-vdW": 8.06}, {"member": "Cd", "note": "In its lowest form the guest has taken a host atom's site, and pushed that atom out.", "r²SCAN": 8.81, "PBEsol": 8.09, "RPBE": 8.51, "optB86b-vdW": 8.09}, {"member": "In", "note": "In its lowest form the guest has taken a host atom's site, and pushed that atom out.", "r²SCAN": 9.07, "PBEsol": 8.32, "RPBE": 8.79, "optB86b-vdW": 8.37}, {"member": "Sn", "r²SCAN": 9.09, "PBEsol": 8.25, "RPBE": 8.67, "optB86b-vdW": 8.36}, {"member": "Sb", "note": "In its lowest form the guest has taken a host atom's site, and pushed that atom out.", "r²SCAN": 8.8, "PBEsol": 8.0, "RPBE": 8.37, "optB86b-vdW": 8.1}, {"member": "W", "r²SCAN": 8.35, "PBEsol": 7.92, "RPBE": 7.86, "optB86b-vdW": 7.86}, {"member": "Re", "r²SCAN": 7.49, "PBEsol": 7.12, "RPBE": 7.04, "optB86b-vdW": 7.09}, {"member": "Os", "note": "A structure with a host atom further away lies about 0.6 eV lower, and isn't counted. Its own record lists a doubt.", "r²SCAN": 7.34, "PBEsol": 6.99, "RPBE": 6.85, "optB86b-vdW": 6.95}, {"member": "Ir", "r²SCAN": 5.45, "PBEsol": 5.15, "RPBE": 5.09, "optB86b-vdW": 5.1}, {"member": "Pt", "r²SCAN": 5.36, "PBEsol": 4.98, "RPBE": 5.02, "optB86b-vdW": 4.99}, {"member": "Au", "r²SCAN": 7.13, "PBEsol": 6.55, "RPBE": 6.74, "optB86b-vdW": 6.61}], "agreement": {"margin": 0.05, "PBEsol against r²SCAN": {"on_each_member's_sign": {"agree": 32, "disagree": 0}, "on_each_pair's_order": {"agree": 472, "disagree": 9, "too_close_to_tell": 15}, "mean_difference": -0.464, "mean_absolute_difference_as_percent_of_the_mean_size": 7.4, "mean_absolute_difference_in_changes_between_members_as_percent_of_their_mean_size": 9.2}, "RPBE against r²SCAN": {"on_each_member's_sign": {"agree": 32, "disagree": 0}, "on_each_pair's_order": {"agree": 477, "disagree": 2, "too_close_to_tell": 17}, "mean_difference": -0.311, "mean_absolute_difference_as_percent_of_the_mean_size": 5.0, "mean_absolute_difference_in_changes_between_members_as_percent_of_their_mean_size": 6.6}, "optB86b-vdW against r²SCAN": {"on_each_member's_sign": {"agree": 32, "disagree": 0}, "on_each_pair's_order": {"agree": 478, "disagree": 6, "too_close_to_tell": 12}, "mean_difference": -0.438, "mean_absolute_difference_as_percent_of_the_mean_size": 7.0, "mean_absolute_difference_in_changes_between_members_as_percent_of_their_mean_size": 8.0}}}, {"quantity": "the migration barrier as an interstitial, along the easiest direction, in eV", "methods_and_checks": ["Calculated in the DFT code at 0 K, at r²SCAN's structures, which began from a learned potential's search. The other methods are single points. Interstitials' barriers in compounds haven't been checked against measurements."], "members": [{"member": "Li", "r²SCAN": 2.55, "PBEsol": 2.62, "RPBE": 2.54, "optB86b-vdW": 2.53}, {"member": "Be", "r²SCAN": 3.3, "PBEsol": 3.33, "RPBE": 3.22, "optB86b-vdW": 3.2}, {"member": "Na", "r²SCAN": 1.86, "PBEsol": 1.86, "RPBE": 1.81, "optB86b-vdW": 1.84}, {"member": "Mg", "r²SCAN": 3.2, "PBEsol": 3.21, "RPBE": 3.1, "optB86b-vdW": 3.09}, {"member": "Al", "r²SCAN": 3.53, "PBEsol": 3.65, "RPBE": 3.46, "optB86b-vdW": 3.52}, {"member": "Si", "note": "In its lowest form the guest has taken a host atom's site, and pushed that atom out.", "r²SCAN": 3.5, "PBEsol": 3.61, "RPBE": 3.28, "optB86b-vdW": 3.53}, {"member": "Ti", "note": "A structure with a host atom further away lies about 0.3 eV lower, and isn't counted. Its own record lists a doubt.", "r²SCAN": 2.26, "PBEsol": 2.23, "RPBE": 2.25, "optB86b-vdW": 2.24}, {"member": "V", "r²SCAN": 2.88, "PBEsol": 2.86, "RPBE": 2.77, "optB86b-vdW": 2.79}, {"member": "Cr", "r²SCAN": 2.92, "PBEsol": 2.97, "RPBE": 2.88, "optB86b-vdW": 2.89}, {"member": "Fe", "r²SCAN": 2.83, "PBEsol": 2.61, "RPBE": 2.58, "optB86b-vdW": 2.51}, {"member": "Co", "r²SCAN": 2.48, "PBEsol": 2.57, "RPBE": 2.43, "optB86b-vdW": 2.45}, {"member": "Ni", "r²SCAN": 2.67, "PBEsol": 2.79, "RPBE": 2.66, "optB86b-vdW": 2.68}, {"member": "Cu", "r²SCAN": 3.2, "PBEsol": 3.29, "RPBE": 3.15, "optB86b-vdW": 3.17}, {"member": "Zn", "r²SCAN": 3.6, "PBEsol": 3.71, "RPBE": 3.5, "optB86b-vdW": 3.57}, {"member": "Ga", "note": "In its lowest form the guest has taken a host atom's site, and pushed that atom out.", "r²SCAN": 3.48, "PBEsol": 3.66, "RPBE": 3.35, "optB86b-vdW": 3.61}, {"member": "Ge", "note": "In its lowest form the guest has taken a host atom's site, and pushed that atom out.", "r²SCAN": 3.42, "PBEsol": 3.56, "RPBE": 3.24, "optB86b-vdW": 3.5}, {"member": "Nb", "note": "A structure with a host atom further away lies about 0.2 eV lower, and isn't counted. Its own record lists a doubt.", "r²SCAN": 2.6, "PBEsol": 2.88, "RPBE": 2.49, "optB86b-vdW": 2.75}, {"member": "Mo", "r²SCAN": 2.76, "PBEsol": 2.81, "RPBE": 2.73, "optB86b-vdW": 2.72}, {"member": "Ru", "r²SCAN": 2.92, "PBEsol": 3.08, "RPBE": 2.91, "optB86b-vdW": 2.97}, {"member": "Rh", "r²SCAN": 3.32, "PBEsol": 3.5, "RPBE": 3.3, "optB86b-vdW": 3.39}, {"member": "Pd", "r²SCAN": 3.38, "PBEsol": 3.71, "RPBE": 3.34, "optB86b-vdW": 3.57}, {"member": "Ag", "note": "A structure with a host atom further away lies about 0.4 eV lower, and isn't counted. Its own record lists a doubt.", "r²SCAN": 2.74, "PBEsol": 2.85, "RPBE": 2.64, "optB86b-vdW": 2.72}, {"member": "Cd", "note": "In its lowest form the guest has taken a host atom's site, and pushed that atom out.", "r²SCAN": 3.54, "PBEsol": 3.52, "RPBE": 3.29, "optB86b-vdW": 3.48}, {"member": "In", "note": "In its lowest form the guest has taken a host atom's site, and pushed that atom out.", "r²SCAN": 3.28, "PBEsol": 3.33, "RPBE": 3.09, "optB86b-vdW": 3.27}, {"member": "Sn", "r²SCAN": 3.07, "PBEsol": 3.15, "RPBE": 2.9, "optB86b-vdW": 3.04}, {"member": "Sb", "note": "In its lowest form the guest has taken a host atom's site, and pushed that atom out.", "r²SCAN": 3.26, "PBEsol": 3.28, "RPBE": 3.1, "optB86b-vdW": 3.22}, {"member": "W", "r²SCAN": 2.76, "PBEsol": 2.8, "RPBE": 2.72, "optB86b-vdW": 2.69}, {"member": "Re", "r²SCAN": 2.71, "PBEsol": 2.82, "RPBE": 2.72, "optB86b-vdW": 2.69}, {"member": "Os", "note": "A structure with a host atom further away lies about 0.6 eV lower, and isn't counted. Its own record lists a doubt.", "r²SCAN": 2.52, "PBEsol": 2.64, "RPBE": 2.56, "optB86b-vdW": 2.52}, {"member": "Ir", "r²SCAN": 3.69, "PBEsol": 3.57, "RPBE": 3.45, "optB86b-vdW": 3.46}, {"member": "Pt", "note": "Its own record lists a doubt.", "r²SCAN": 3.75, "PBEsol": 3.64, "RPBE": 3.5, "optB86b-vdW": 3.53}, {"member": "Au", "r²SCAN": 3.66, "PBEsol": 3.56, "RPBE": 3.41, "optB86b-vdW": 3.45}], "agreement": {"margin": 0.05, "PBEsol against r²SCAN": {"on_each_member's_sign": {"agree": 32, "disagree": 0}, "on_each_pair's_order": {"agree": 416, "disagree": 24, "too_close_to_tell": 56}, "mean_difference": 0.0634, "mean_absolute_difference_as_percent_of_the_mean_size": 3.3, "mean_absolute_difference_in_changes_between_members_as_percent_of_their_mean_size": 23.1}, "RPBE against r²SCAN": {"on_each_member's_sign": {"agree": 32, "disagree": 0}, "on_each_pair's_order": {"agree": 431, "disagree": 11, "too_close_to_tell": 54}, "mean_difference": -0.102, "mean_absolute_difference_as_percent_of_the_mean_size": 3.5, "mean_absolute_difference_in_changes_between_members_as_percent_of_their_mean_size": 19.0}, "optB86b-vdW against r²SCAN": {"on_each_member's_sign": {"agree": 32, "disagree": 0}, "on_each_pair's_order": {"agree": 416, "disagree": 22, "too_close_to_tell": 58}, "mean_difference": -0.0328, "mean_absolute_difference_as_percent_of_the_mean_size": 2.5, "mean_absolute_difference_in_changes_between_members_as_percent_of_their_mean_size": 21.3}}}]}